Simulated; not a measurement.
{"material": "P3₁21 Te(10-10) on Ama2 Sr₂GeSe₄(100)", "family": "junctions of semiconductors and insulators", "design": {"substrate": "Sr2GeSe4", "film": "Te", "fit": 1}, "method": "One abrupt interface between two stoichiometric slabs in vacuum, at 0 K, with the film strained to the substrate. Indices are on the axes of each space group's standard setting. Each crystal was relaxed beforehand in r²SCAN+rVV10 in VASP. The learned potential PET-MAD ranked its faces and endings, and with D3 chose the arrangement, and but for magnetic metals and some other magnets set the film's thinning and inner displacements and each slab's far face, which DFT holds as they are. r²SCAN+rVV10 in our DFT code (PAW, 480 eV, dipole correction) relaxed up to 6 Å on each side of the interface, and the same atoms of each slab alone, for up to three pairs of endings. The values are those of the pair with the highest work of separation less the cost of its two cuts, which is the potential's less what the bare slabs gain in DFT. Band edges are those of the unstrained bulk crystals in HSE06, plus any spin–orbit shift from r²SCAN in VASP, lined up by the atoms' potentials in each slab's middle, and followed to the interface along any field there.", "check_against_measurements": {"summary": "The valence offsets were compared with published measurements on 103 pairs, whatever face was measured, and the conduction offsets on 40, many of them derived from measured gaps. They were 0.91 and 0.93 eV off (root mean square). Half of the valence offsets were within 0.38 eV, but 19 missed by over 1 eV, and the worst by 3.9 eV. Sorted afterwards, those with a face that is said to be made neutral by a partly filled plane, or with a warning of a field, did no better than predicting no change, and those with a gap of over 6 eV were about 1.2 eV off. The work and the dipole are unchecked. About a fifth of the library was added after this comparison: most of its magnets, ordered alloys and semimetals, every crystal of over 24 atoms, and those with Pr, Nd or a noble gas.", "properties": {"valence offset": {"bar": "missed, with a mean error in a change of 0.92 eV, against a bar of 0.35 and 1.76 for predicting no change", "least_change_taken_as_resolved": "0.95 eV"}, "conduction offset": {"bar": "missed, with a mean error in a change of 0.70 eV, against a bar of 0.35 and 1.42 for predicting no change", "least_change_taken_as_resolved": "0.95 eV"}}}, "warnings": ["Nothing tests how far the two crystals would react in time, or whether this interface could be grown. Other faces, endings or oxygen contents can give very different values."], "caution": "Some of these results are doubtful; see the notes after them.", "substrate": {"formula": "Sr2GeSe4", "space_group": "Ama2", "lattice_lengths_A": [10.294, 10.559, 7.439], "face": "(100)", "cells_in_the_ending": 2, "outer_planes_before_relaxing": "Sr, Se₂ at 0.6 Å, Sr₂Ge₂Se₄ at 2.6 Å", "on_the_relaxed_bare_face": "each element's outermost atom lies at a depth of 0.0 Å for Sr, 0.2 Å for Se and 2.1 Å for Ge", "hse06_gap_eV": 2.63, "r2scan_rvv10_gap_without_spin_orbit_coupling_eV": 2.13, "spin_orbit_coupling_included": true, "bare_ionisation_energy_eV": 5.09, "bare_electron_affinity_eV": 2.46}, "film": {"formula": "Te", "space_group": "P3_121", "lattice_lengths_A": [4.467, 4.467, 5.95], "face": "(10-10)", "cells_in_the_ending": 1, "outer_planes_before_relaxing": "Te, Te at 1.0 Å, Te at 2.1 Å", "note": "The lattice lengths are the unstrained crystal's, and the bare levels the strained film's.", "hse06_gap_eV": 0.41, "r2scan_rvv10_gap_without_spin_orbit_coupling_eV": 0.34, "spin_orbit_coupling_included": true, "bare_ionisation_energy_eV": 4.71, "bare_electron_affinity_eV": 4.3}, "fit": "3 cells of Te(10-10) on 2 of Sr₂GeSe₄(100), with [1-21-3] along [001], in 78.6 Å² and 110 atoms; the film is strained by +2.2% and −3.6% in the plane and +0.0% along its normal", "values": {"valence_offset_eV": 0.87, "conduction_offset_eV": -1.35, "work_of_separation_J_per_m2": 0.4, "shortest_distance_across_A": 3.33, "interface_dipole_eV": 0.49, "alignment": "straddling (type I), with the lower conduction edge in Te and the higher valence edge in Te"}, "standard_errors": {}, "definitions": {"valence_offset_eV": "The film's valence edge less the substrate's.", "conduction_offset_eV": "The film's conduction edge less the substrate's.", "work_of_separation_J_per_m2": "The energy to part the interface into two relaxed slabs, with the film still strained.", "shortest_distance_across_A": "The shortest distance between an atom of the substrate and one of the film.", "interface_dipole_eV": "How far joining raises the film's levels against the substrate's, from where a common vacuum level puts them."}, "search": ["the learned potential PET-MAD, with D3's dispersion, relaxed 32 placings, and has a work of separation of 0.44 J/m² for this one", "Sr₂GeSe₄(100) is made neutral by a partly filled outer plane, and ends, before relaxing and in 2 cells of its face, in Sr, Se₂ at 0.6 Å, Sr₂Ge₂Se₄ at 2.6 Å", "Te ends, before relaxing and in one cell of its face, in Te, Te at 1.0 Å, Te at 2.1 Å", "Te is chiral, and the search may have laid it in either hand"], "other_endings": [], "bonding": "shortest distance across 3.33 Å (Te–Se, the film's atom first); contacts within 1.17 times their covalent radii and 0.7 Å of both atoms' shortest: Te–Sr 6.4 per nm² at 3.41–3.70 Å", "structure": {"cell_A": [[4.284, 6.081, 0.0], [-8.632, 6.081, 0.0], [0.0, 0.0, 56.0]], "symbols": "Sr Se Se Sr Ge Se Se Sr Ge Se Se Se Se Sr Sr Se Se Sr Ge Se Se Sr Ge Se Se Se Se Sr Sr Se Se Sr Ge Se Se Sr Ge Se Se Se Se Sr Sr Se Se Sr Ge Se Se Sr Ge Se Se Se Se Sr Te Te Te Te Te Te Te Te Te Te Te Te Te Te Te Te Te Te Te Te Te Te Te Te Te Te Te Te Te Te Te Te Te Te Te Te Te Te Te Te Te Te Te Te Te Te Te Te Te Te Te Te Te Te", "substrate_atoms": 56, "positions_from_the_learned_potential_A": [[-8.51, 6.02, 6.54], [-5.49, 6.53, 6.86], [1.46, 6.85, 6.78], [0.64, 4.69, 8.84], [-4.46, 7.77, 8.59], [0.23, 1.73, 8.78], [-4.86, 10.13, 8.67], [-5.51, 4.27, 9.07], [-2.15, 1.95, 8.71], [-2.14, 7.58, 8.33], [-2.49, 4.26, 8.56], [-5.17, 6.9, 10.68], [1.23, 7.05, 10.68], [-4.35, 12.15, 11.23], [-2.14, 6.19, 11.15], [-0.35, 3.5, 11.86], [-2.53, 9.58, 11.86], [-4.61, 8.29, 13.81], [0.35, 4.64, 13.81], [-7.17, 6.77, 13.81], [2.68, 5.08, 13.81], [-2.43, 2.21, 13.81], [-6.11, 4.64, 13.81], [-0.72, 6.77, 13.81], [-3.78, 5.08, 13.81], [-0.35, 3.5, 15.75], [-2.53, 9.58, 15.75], [-8.63, 6.08, 16.38], [-2.17, 6.08, 16.38], [-5.22, 6.93, 17.0], [1.24, 6.93, 17.0], [0.73, 4.53, 18.95], [-4.38, 7.97, 18.95], [0.15, 1.6, 18.95], [-4.75, 10.32, 18.95], [-5.73, 4.53, 18.95], [-2.21, 1.89, 18.95], [-2.02, 7.69, 18.95], [-2.57, 4.23, 18.95], [-5.22, 6.93, 20.9], [1.24, 6.93, 20.9], [-8.51, 6.17, 21.62], [-2.19, 6.06, 21.53], [-0.25, 3.52, 22.0], [-2.52, 9.65, 22.09], [-4.81, 8.37, 23.78], [0.42, 4.68, 23.97], [-7.22, 6.67, 24.42], [2.69, 5.17, 24.16], [-2.34, 2.2, 23.86], [-6.19, 4.57, 24.16], [-0.65, 6.82, 23.98], [-3.85, 5.03, 24.13], [-0.45, 3.56, 25.84], [-2.68, 9.25, 25.91], [-2.07, 6.1, 26.46], [-0.1, 4.65, 49.46], [-2.6, 5.54, 48.55], [-3.93, 3.24, 47.46], [-0.95, 6.55, 45.54], [-2.02, 3.41, 44.54], [-4.8, 5.16, 43.52], [-0.25, 4.5, 41.68], [-2.74, 5.44, 40.67], [-4.08, 3.13, 39.65], [-0.98, 6.52, 37.81], [-2.02, 3.41, 36.8], [-4.8, 5.16, 35.78], [-0.25, 4.5, 33.95], [-2.74, 5.44, 32.94], [-4.1, 3.13, 31.92], [-1.17, 6.44, 30.04], [-2.22, 3.43, 29.02], [-5.22, 5.26, 27.93], [-7.29, 6.67, 49.46], [-1.15, 1.49, 48.55], [1.8, 5.26, 47.46], [0.5, 2.5, 45.54], [3.72, 5.44, 44.54], [0.93, 7.19, 43.52], [-7.44, 6.52, 41.68], [-1.29, 1.39, 40.67], [1.66, 5.16, 39.65], [0.47, 2.47, 37.81], [3.72, 5.44, 36.8], [0.93, 7.19, 35.78], [-7.44, 6.52, 33.95], [-1.29, 1.39, 32.94], [1.66, 5.16, 31.93], [0.36, 2.48, 29.96], [3.61, 5.45, 28.98], [0.8, 7.11, 28.09], [-1.55, 8.7, 49.46], [-4.05, 9.6, 48.55], [-5.38, 7.29, 47.46], [-2.4, 10.61, 45.54], [-3.47, 7.47, 44.54], [-6.25, 9.21, 43.52], [-1.7, 8.55, 41.68], [-4.19, 9.5, 40.67], [-5.53, 7.19, 39.65], [-2.43, 10.58, 37.81], [-3.47, 7.47, 36.8], [-6.25, 9.21, 35.78], [-1.7, 8.55, 33.95], [-4.19, 9.5, 32.94], [-5.58, 7.19, 31.92], [-2.59, 10.54, 30.08], [-3.81, 7.5, 29.02], [-6.28, 9.21, 28.01]], "relaxed_positions_A": [[-8.51, 6.02, 6.54], [-5.49, 6.53, 6.86], [1.46, 6.85, 6.78], [0.64, 4.69, 8.84], [-4.46, 7.77, 8.59], [0.23, 1.73, 8.78], [-4.86, 10.13, 8.67], [-5.51, 4.27, 9.07], [-2.15, 1.95, 8.71], [-2.14, 7.58, 8.33], [-2.49, 4.26, 8.56], [-5.17, 6.9, 10.68], [1.23, 7.05, 10.68], [-4.35, 12.15, 11.23], [-2.14, 6.19, 11.15], [-0.35, 3.5, 11.86], [-2.53, 9.58, 11.86], [-4.61, 8.29, 13.81], [0.35, 4.64, 13.81], [-7.17, 6.77, 13.81], [2.68, 5.08, 13.81], [-2.43, 2.21, 13.81], [-6.11, 4.64, 13.81], [-0.72, 6.77, 13.81], [-3.78, 5.08, 13.81], [-0.35, 3.5, 15.75], [-2.53, 9.58, 15.75], [-8.63, 6.08, 16.38], [-2.17, 6.08, 16.38], [-5.22, 6.93, 17.0], [1.24, 6.93, 17.0], [0.73, 4.53, 18.95], [-4.38, 7.97, 18.95], [0.15, 1.6, 18.95], [-4.75, 10.32, 18.95], [-5.73, 4.53, 18.95], [-2.21, 1.89, 18.95], [-2.02, 7.69, 18.95], [-2.57, 4.23, 18.95], [-5.22, 6.93, 20.9], [1.24, 6.93, 20.9], [-8.53, 6.16, 21.62], [-2.19, 6.06, 21.52], [-0.26, 3.52, 22.01], [-2.53, 9.64, 22.1], [-4.81, 8.35, 23.77], [0.4, 4.69, 23.98], [-7.24, 6.68, 24.45], [2.69, 5.15, 24.2], [-2.33, 2.2, 23.88], [-6.22, 4.58, 24.17], [-0.65, 6.83, 23.98], [-3.86, 5.03, 24.14], [-0.46, 3.58, 25.88], [-2.69, 9.25, 25.95], [-2.08, 6.12, 26.44], [-0.13, 4.61, 49.36], [-2.63, 5.51, 48.46], [-3.96, 3.2, 47.36], [-0.98, 6.52, 45.45], [-2.04, 3.38, 44.44], [-4.83, 5.12, 43.42], [-0.28, 4.46, 41.58], [-2.77, 5.4, 40.57], [-4.1, 3.09, 39.55], [-1.01, 6.49, 37.72], [-2.04, 3.38, 36.7], [-4.83, 5.12, 35.68], [-0.28, 4.46, 33.85], [-2.77, 5.4, 32.84], [-4.13, 3.06, 31.84], [-1.13, 6.42, 29.96], [-2.17, 3.53, 29.08], [-5.25, 5.23, 27.91], [-7.32, 6.63, 49.36], [-1.18, 1.45, 48.46], [1.77, 5.22, 47.36], [0.47, 2.46, 45.45], [3.69, 5.4, 44.44], [0.9, 7.15, 43.42], [-7.47, 6.49, 41.58], [-1.32, 1.35, 40.57], [1.63, 5.12, 39.55], [0.44, 2.43, 37.72], [3.69, 5.4, 36.7], [0.9, 7.15, 35.68], [-7.47, 6.49, 33.85], [-1.32, 1.35, 32.84], [1.63, 5.09, 31.85], [0.4, 2.44, 29.94], [3.61, 5.48, 29.03], [0.82, 7.15, 28.1], [-1.58, 8.66, 49.36], [-4.08, 9.56, 48.46], [-5.41, 7.25, 47.36], [-2.43, 10.57, 45.45], [-3.49, 7.43, 44.44], [-6.28, 9.18, 43.42], [-1.73, 8.51, 41.58], [-4.22, 9.46, 40.57], [-5.55, 7.15, 39.55], [-2.46, 10.54, 37.72], [-3.49, 7.43, 36.7], [-6.28, 9.18, 35.68], [-1.73, 8.51, 33.85], [-4.22, 9.46, 32.84], [-5.61, 7.11, 31.83], [-2.58, 10.48, 30.05], [-3.86, 7.52, 28.98], [-6.31, 9.23, 27.99]], "largest_force_eV_per_A": 0.024}, "notes_on_the_results": {"warnings": ["Sr₂GeSe₄'s bare levels, and so the dipole, are those of its partly filled plane, and may be far from a real surface's. So may the line-up, where the crystals hardly bond."]}, "run_times": ["structure search with the learned potential PET-MAD and D3 (110 atoms): 113 s on 16 vCPUs (AMD EPYC).", "r²SCAN+rVV10 potentials and edges of a bulk crystal in our DFT code, 2 runs (3 to 14 atoms): 4 to 10 s each on 16 vCPUs (AMD EPYC).", "HSE06 band edges of a bulk crystal in our DFT code, 2 runs (3 to 14 atoms): 7 to 34 s each on 16 vCPUs (AMD EPYC).", "r²SCAN+rVV10 relaxation of a slab in our DFT code, 3 runs (54 to 110 atoms): 71 to 545 s each on 16 vCPUs (Intel Xeon).", "r²SCAN+rVV10 single point of a slab in our DFT code, 3 runs (54 to 110 atoms): 107 to 322 s each on 16 vCPUs (Intel Xeon)."]}